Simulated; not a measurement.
{"material": "I-43m Li₃NbO₄(110) on P2₁2₁2₁ BaSiO₃(001)", "family": "junctions of semiconductors and insulators", "design": {"substrate": "BaSiO3", "film": "Li3NbO4", "fit": 1}, "method": "One abrupt interface between two stoichiometric slabs in vacuum, at 0 K, with the film strained to the substrate. Indices are on the axes of each space group's standard setting. Each crystal was relaxed beforehand in r²SCAN+rVV10 in VASP. The learned potential PET-MAD ranked its faces and endings, and with D3 chose the arrangement, and but for magnetic metals and some other magnets set the film's thinning and inner displacements and each slab's far face, which DFT holds as they are. r²SCAN+rVV10 in our DFT code (PAW, 480 eV, dipole correction) relaxed up to 6 Å on each side of the interface, and the same atoms of each slab alone, for up to three pairs of endings. The values are those of the pair with the highest work of separation less the cost of its two cuts, which is the potential's less what the bare slabs gain in DFT. Band edges are those of the unstrained bulk crystals in HSE06, plus any spin–orbit shift from r²SCAN in VASP, lined up by the atoms' potentials in each slab's middle, and followed to the interface along any field there.", "check_against_measurements": {"summary": "The valence offsets were compared with published measurements on 103 pairs, whatever face was measured, and the conduction offsets on 40, many of them derived from measured gaps. They were 0.91 and 0.93 eV off (root mean square). Half of the valence offsets were within 0.38 eV, but 19 missed by over 1 eV, and the worst by 3.9 eV. Sorted afterwards, those with a face that is said to be made neutral by a partly filled plane, or with a warning of a field, did no better than predicting no change, and those with a gap of over 6 eV were about 1.2 eV off. The work and the dipole are unchecked. About a fifth of the library was added after this comparison: most of its magnets, ordered alloys and semimetals, every crystal of over 24 atoms, and those with Pr, Nd or a noble gas.", "properties": {"valence offset": {"bar": "missed, with a mean error in a change of 0.92 eV, against a bar of 0.35 and 1.76 for predicting no change", "least_change_taken_as_resolved": "0.95 eV"}, "conduction offset": {"bar": "missed, with a mean error in a change of 0.70 eV, against a bar of 0.35 and 1.42 for predicting no change", "least_change_taken_as_resolved": "0.95 eV"}}}, "warnings": ["Only those faces of Li₃NbO₄ that have small cells were tried, so it may have one of lower energy.", "Nothing tests how far the two crystals would react in time, or whether this interface could be grown. Other faces, endings or oxygen contents can give very different values."], "caution": "Some of these results are doubtful; see the notes after them.", "substrate": {"formula": "BaSiO3", "space_group": "P2_12_12_1", "lattice_lengths_A": [4.569, 5.577, 12.419], "face": "(001)", "cells_in_the_ending": 1, "outer_planes_before_relaxing": "O, Ba at 0.3 Å, SiO at 1.0 Å, O at 1.5 Å", "on_the_relaxed_bare_face": "each element's outermost atom lies at a depth of 0.0 Å for O, 0.3 Å for Ba and 1.1 Å for Si", "hse06_gap_eV": 6.46, "r2scan_rvv10_gap_without_spin_orbit_coupling_eV": 5.34, "spin_orbit_coupling_included": true, "bare_ionisation_energy_eV": 6.36, "bare_electron_affinity_eV": -0.09}, "film": {"formula": "Li3NbO4", "space_group": "I-43m", "lattice_lengths_A": [8.359, 8.359, 8.359], "face": "(110)", "cells_in_the_ending": 1, "outer_planes_before_relaxing": "Li₂O₂, Li₃NbO₃ at 1.5 Å, O at 1.7 Å (the cut goes through a plane of Li₄O₄, and leaves it partly filled, with Li₂O₂)", "on_the_relaxed_bare_face": "each element's outermost atom lies at a depth of 0.0 Å for O, 0.1 Å for Li and 1.1 Å for Nb", "note": "The lattice lengths are the unstrained crystal's, and the bare levels the strained film's.", "hse06_gap_eV": 5.48, "r2scan_rvv10_gap_without_spin_orbit_coupling_eV": 4.44, "spin_orbit_coupling_included": true, "bare_ionisation_energy_eV": 7.19, "bare_electron_affinity_eV": 1.71}, "fit": "2 cells of Li₃NbO₄(110) on 4 of BaSiO₃(001), with [1-11] along [110], in 101.9 Å² and 312 atoms; the film is strained by +4.1% and −0.9% in the plane and −1.0% along its normal", "values": {"valence_offset_eV": 0.02, "conduction_offset_eV": -0.96, "work_of_separation_J_per_m2": 0.88, "shortest_distance_across_A": 1.81, "interface_dipole_eV": 0.85, "alignment": "between types I and II, as the two valence edges are nearly level"}, "standard_errors": {}, "definitions": {"valence_offset_eV": "The film's valence edge less the substrate's.", "conduction_offset_eV": "The film's conduction edge less the substrate's.", "work_of_separation_J_per_m2": "The energy to part the interface into two relaxed slabs, with the film still strained.", "shortest_distance_across_A": "The shortest distance between an atom of the substrate and one of the film.", "interface_dipole_eV": "How far joining raises the film's levels against the substrate's, from where a common vacuum level puts them."}, "search": ["the learned potential PET-MAD, with D3's dispersion, relaxed 32 placings of 2 pairs of endings, and has a work of separation of 1.02 J/m² for this one", "BaSiO₃ ends, before relaxing and in one cell of its face, in O, Ba at 0.3 Å, SiO at 1.0 Å, O at 1.5 Å", "Li₃NbO₄ ends, before relaxing and in one cell of its face, in Li₂O₂, Li₃NbO₃ at 1.5 Å, O at 1.7 Å (the cut goes through a plane of Li₄O₄, and leaves it partly filled, with Li₂O₂)"], "other_endings": ["in the same DFT with Li₃NbO₄ ending in Li₂O₂, Li₃NbO₃ at 1.4 Å, O at 1.5 Å, Li₂Nb₂O₄ at 2.9 Å (the cut goes through a plane of Li₄O₄, and leaves it partly filled, with Li₂O₂), which ranks 0.09 J/m² behind: valence offset −0.10 eV, conduction offset −1.08 eV, dipole +0.82 eV and work of separation 0.69 J/m², with a bare ionisation energy of 7.28 eV for Li₃NbO₄ and Li–O nearest across (its joined cell's furthest atom, of Li, moved 1.64 Å; less sure, for a rearranged joined cell)"], "bonding": "shortest distance across 1.81 Å (Li–O, the film's atom first); contacts within 1.17 times their covalent radii and 0.7 Å of both atoms' shortest: Li–O 4.9 per nm² at 1.81–1.93 Å, O–Ba 4.9 per nm² at 2.53–3.28 Å, Li–Ba 1.0 per nm² at 3.80 Å", "structure": {"cell_A": [[4.569, 5.577, 0.0], [-9.139, 11.153, 0.0], [0.0, 0.0, 50.4]], "symbols": "O Ba O Si O O Si O Ba O O Ba O Si O O Si O Ba O O Ba O Si O O Si O Ba O O Ba O Si O O Si O Ba O O Ba O Si O O Si O Ba O O Ba O Si O O Si O Ba O O Ba O Si O O Si O Ba O O Ba O Si O O Si O Ba O O Ba O Si O O Si O Ba O O Ba O Si O O Si O Ba O O Ba O Si O O Si O Ba O O Ba O Si O O Si O Ba O Li O O Li Nb Li Li O Li O O O Li Li Nb Nb O O O O O O O Li O Li Li Nb Li Li O O O O Li Li Nb Li Li O Li O O O Li Li Nb Nb O O O O O O O Li O Li Li Nb Li Li O O O O Li Li Nb Li Li O Li O O O Li Li Nb Nb O O O O O O O Li O Li Li Nb Li O O Li Li O O Li Nb Li Li O Li O O O Li Li Nb Nb O O O O O O O Li O Li Li Nb Li Li O O O O Li Li Nb Li Li O Li O O O Li Li Nb Nb O O O O O O O Li O Li Li Nb Li Li O O O O Li Li Nb Li Li O Li O O O Li Li Nb Nb O O O O O O O Li O Li Li Nb Li O O Li", "substrate_atoms": 120, "positions_from_the_learned_potential_A": [[-1.1, 7.85, 7.45], [-3.31, 9.37, 7.74], [-1.1, 10.73, 8.24], [-0.8, 6.7, 8.51], [-3.73, 6.75, 8.89], [-1.44, 7.09, 10.02], [-3.07, 7.23, 10.34], [-3.36, 8.8, 10.53], [-1.02, 10.11, 11.19], [-3.41, 6.24, 11.54], [-1.16, 9.01, 13.58], [-3.52, 7.33, 13.9], [-1.17, 6.02, 14.49], [-1.47, 10.05, 14.75], [-3.09, 9.93, 15.12], [-0.81, 9.58, 16.21], [-3.76, 9.47, 16.58], [-3.46, 7.92, 16.84], [-1.23, 6.61, 17.43], [-3.44, 10.51, 17.75], [-1.03, 7.49, 19.9], [-3.32, 9.25, 20.05], [-1.39, 10.82, 20.64], [-0.86, 6.29, 20.95], [-3.84, 6.59, 21.25], [-1.59, 6.65, 22.4], [-3.15, 7.07, 22.7], [-3.26, 8.66, 22.77], [-1.0, 9.91, 23.52], [-3.64, 6.19, 23.93], [-5.67, 7.85, 7.45], [-3.31, 14.95, 7.74], [-5.67, 10.73, 8.24], [-5.37, 6.7, 8.51], [-3.73, 12.33, 8.89], [-1.44, 12.67, 10.02], [-3.07, 12.81, 10.34], [-3.36, 14.38, 10.53], [-5.59, 10.11, 11.19], [-3.41, 11.82, 11.54], [-5.73, 9.01, 13.58], [-3.52, 12.91, 13.9], [-1.17, 11.6, 14.49], [-6.04, 10.05, 14.75], [-7.66, 9.93, 15.12], [-5.38, 9.58, 16.21], [-3.76, 15.05, 16.58], [-3.46, 13.49, 16.84], [-1.23, 12.19, 17.43], [-8.01, 10.51, 17.75], [-5.7, 7.82, 19.78], [-7.69, 9.65, 20.23], [-5.25, 10.98, 21.04], [-5.47, 6.73, 20.93], [-3.91, 13.2, 21.95], [-6.0, 7.38, 22.37], [-2.85, 12.86, 23.19], [-2.89, 14.03, 24.28], [-5.32, 10.08, 23.62], [-3.06, 11.43, 23.84], [-5.67, 13.42, 7.45], [1.26, 3.79, 7.74], [3.47, 5.15, 8.24], [-5.37, 12.28, 8.51], [0.84, 1.17, 8.89], [-6.01, 12.67, 10.02], [-7.64, 12.81, 10.34], [1.21, 3.23, 10.53], [3.54, 4.53, 11.19], [-7.98, 11.82, 11.54], [-5.73, 14.58, 13.58], [1.05, 1.76, 13.9], [-5.74, 11.6, 14.49], [3.1, 4.47, 14.75], [1.48, 4.36, 15.12], [-5.38, 15.16, 16.21], [0.81, 3.89, 16.58], [1.11, 2.34, 16.84], [-5.8, 12.19, 17.43], [1.13, 4.94, 17.75], [-5.39, 13.34, 19.73], [1.43, 3.83, 20.05], [3.64, 4.91, 20.95], [-5.23, 12.58, 21.12], [0.39, 1.67, 21.31], [-6.37, 13.16, 22.18], [-7.84, 12.59, 22.7], [0.85, 2.51, 23.81], [-5.34, 15.2, 23.81], [-7.8, 11.01, 22.9], [-1.1, 2.27, 7.45], [1.26, 9.37, 7.74], [-1.1, 5.15, 8.24], [-0.8, 1.13, 8.51], [0.84, 6.75, 8.89], [3.13, 7.09, 10.02], [1.5, 7.23, 10.34], [1.21, 8.8, 10.53], [-1.02, 4.53, 11.19], [1.16, 6.24, 11.54], [-1.16, 3.43, 13.58], [1.05, 7.33, 13.9], [3.4, 6.02, 14.49], [-1.47, 4.47, 14.75], [-3.09, 4.36, 15.12], [-0.81, 4.01, 16.21], [0.81, 9.47, 16.58], [1.11, 7.92, 16.84], [3.34, 6.61, 17.43], [-3.44, 4.94, 17.75], [2.8, 7.24, 19.91], [1.06, 9.24, 20.06], [-1.23, 4.82, 20.45], [3.49, 6.49, 21.13], [0.69, 6.09, 21.52], [2.87, 6.66, 22.69], [1.22, 6.84, 22.93], [0.99, 8.42, 22.75], [-1.25, 4.03, 23.46], [0.72, 6.01, 24.2], [-5.62, 14.09, 42.8], [-5.21, 12.33, 42.95], [-7.97, 11.3, 42.85], [-7.54, 9.51, 42.66], [-6.51, 11.71, 41.83], [-3.82, 12.41, 41.56], [-2.45, 8.68, 41.49], [-6.03, 9.88, 41.52], [-5.34, 8.13, 41.21], [-4.26, 14.5, 41.53], [-3.01, 10.56, 41.4], [-0.11, 11.1, 41.45], [-4.5, 10.23, 40.11], [-7.21, 9.25, 40.03], [-1.78, 10.99, 40.12], [-3.15, 6.15, 40.05], [-5.18, 12.3, 40.09], [-0.98, 8.98, 40.07], [-3.78, 7.94, 40.16], [-2.05, 12.87, 40.11], [-0.05, 11.12, 38.73], [-2.9, 10.57, 38.66], [-4.17, 14.66, 38.69], [-5.31, 7.95, 38.64], [-5.91, 9.97, 38.64], [-2.5, 8.54, 38.52], [-3.49, 12.64, 38.49], [-6.4, 11.78, 38.46], [-4.31, 10.18, 37.25], [-7.39, 9.4, 37.25], [-7.81, 11.62, 37.23], [-5.07, 12.3, 37.24], [-3.93, 8.12, 37.1], [-2.1, 13.01, 37.11], [-1.67, 10.79, 37.09], [-5.45, 14.36, 37.08], [-5.26, 7.6, 35.88], [-2.37, 8.51, 35.82], [-3.66, 12.66, 35.83], [-0.19, 11.37, 35.68], [-6.47, 12.11, 35.66], [-3.07, 10.5, 35.65], [-4.06, 14.7, 35.65], [-5.82, 9.72, 35.59], [-5.57, 14.19, 34.24], [-1.49, 10.7, 34.24], [-7.48, 9.58, 34.24], [-4.3, 10.39, 34.24], [-4.04, 8.2, 34.24], [-2.06, 13.11, 34.24], [-4.98, 12.15, 34.24], [-7.78, 11.45, 34.24], [-5.82, 9.72, 32.89], [-4.06, 14.7, 32.84], [-3.06, 10.5, 32.84], [-6.47, 12.11, 32.82], [-0.19, 11.37, 32.8], [-3.66, 12.66, 32.65], [-2.37, 8.51, 32.67], [-5.26, 7.6, 32.6], [-5.45, 14.36, 31.4], [-1.67, 10.79, 31.4], [-2.1, 13.01, 31.38], [-3.92, 8.11, 31.39], [-5.07, 12.3, 31.25], [-7.81, 11.61, 31.26], [-7.39, 9.4, 31.24], [-4.31, 10.18, 31.23], [-6.41, 11.77, 30.03], [-3.48, 12.67, 29.96], [-2.5, 8.57, 29.95], [-5.88, 9.97, 29.83], [-5.29, 7.97, 29.83], [-4.2, 14.64, 29.78], [-2.87, 10.58, 29.74], [-0.03, 11.13, 29.72], [-4.4, 10.26, 28.31], [-7.22, 9.26, 28.42], [-1.72, 11.04, 28.31], [-3.11, 6.2, 28.4], [-5.22, 12.34, 28.37], [-0.89, 8.97, 28.4], [-3.72, 7.99, 28.31], [-1.95, 12.9, 28.37], [-0.01, 11.09, 27.03], [-2.86, 10.54, 26.94], [-4.25, 14.73, 27.0], [-5.28, 8.15, 27.22], [-5.91, 9.93, 26.89], [-2.29, 8.62, 26.98], [-3.44, 11.91, 25.67], [-6.37, 11.79, 26.68], [-7.5, 9.47, 25.82], [-7.94, 11.4, 25.75], [-5.28, 12.28, 25.32], [0.65, 2.05, 25.56], [-3.34, 5.73, 42.8], [-2.92, 3.97, 42.95], [-1.11, 8.51, 42.85], [-0.69, 6.72, 42.66], [0.34, 8.93, 41.83], [-1.53, 4.04, 41.56], [-0.17, 0.32, 41.49], [0.82, 7.09, 41.52], [1.52, 5.35, 41.21], [-1.97, 6.14, 41.53], [-0.72, 2.19, 41.4], [2.18, 2.74, 41.45], [2.35, 7.44, 40.11], [-0.36, 6.46, 40.03], [0.5, 2.63, 40.12], [-5.44, 14.51, 40.05], [-2.9, 3.94, 40.09], [-7.83, 11.77, 40.07], [3.07, 5.15, 40.16], [0.23, 4.51, 40.11], [2.24, 2.76, 38.73], [-0.61, 2.2, 38.66], [-1.89, 6.3, 38.69], [1.54, 5.16, 38.64], [0.95, 7.18, 38.64], [4.35, 5.75, 38.52], [-1.21, 4.28, 38.49], [0.46, 8.99, 38.46], [2.55, 7.39, 37.25], [-0.53, 6.61, 37.25], [-0.96, 8.83, 37.23], [-2.78, 3.93, 37.24], [2.93, 5.33, 37.1], [0.19, 4.64, 37.11], [0.61, 2.43, 37.09], [-3.17, 5.99, 37.08], [1.6, 4.81, 35.88], [-0.08, 0.14, 35.82], [-1.37, 4.29, 35.83], [2.09, 3.0, 35.68], [0.39, 9.33, 35.66], [-0.78, 2.14, 35.65], [-1.78, 6.33, 35.65], [1.04, 6.93, 35.59], [-3.28, 5.82, 34.24], [0.79, 2.34, 34.24], [-0.63, 6.8, 34.24], [2.56, 7.6, 34.24], [2.82, 5.42, 34.24], [0.22, 4.75, 34.24], [-2.69, 3.78, 34.24], [-0.93, 8.66, 34.24], [1.03, 6.93, 32.89], [-1.78, 6.33, 32.84], [-0.78, 2.14, 32.84], [0.39, 9.32, 32.82], [2.09, 3.0, 32.8], [-1.37, 4.29, 32.65], [-0.09, 0.14, 32.67], [1.6, 4.81, 32.6], [-3.17, 6.0, 31.4], [0.61, 2.43, 31.4], [0.18, 4.65, 31.38], [2.93, 5.33, 31.39], [-2.78, 3.93, 31.25], [-0.96, 8.83, 31.26], [-0.53, 6.61, 31.24], [2.54, 7.39, 31.23], [0.46, 8.99, 30.04], [-1.24, 4.31, 30.0], [4.35, 5.68, 29.98], [0.95, 7.18, 29.87], [1.57, 5.13, 29.83], [-1.88, 6.31, 29.81], [-0.65, 2.16, 29.83], [2.18, 2.75, 29.76], [2.46, 7.25, 28.4], [-0.33, 6.47, 28.46], [0.53, 2.61, 28.45], [-5.43, 14.5, 28.36], [-2.82, 3.97, 28.43], [-7.82, 11.73, 28.48], [3.03, 5.15, 28.37], [0.22, 4.49, 28.37], [2.13, 2.71, 27.03], [-0.59, 2.15, 27.03], [-1.85, 6.21, 26.98], [1.54, 5.26, 27.18], [0.97, 7.09, 27.07], [-0.04, 0.12, 27.19], [-1.38, 4.18, 27.12], [0.55, 8.89, 26.78], [-0.37, 6.7, 25.61], [-0.89, 8.56, 25.66], [-2.68, 3.93, 25.64], [-3.22, 5.79, 25.63]], "relaxed_positions_A": [[-1.1, 7.85, 7.45], [-3.31, 9.37, 7.74], [-1.1, 10.73, 8.24], [-0.8, 6.7, 8.51], [-3.73, 6.75, 8.89], [-1.44, 7.09, 10.02], [-3.07, 7.23, 10.34], [-3.36, 8.8, 10.53], [-1.02, 10.11, 11.19], [-3.41, 6.24, 11.54], [-1.16, 9.01, 13.58], [-3.52, 7.33, 13.9], [-1.17, 6.02, 14.49], [-1.47, 10.05, 14.75], [-3.09, 9.93, 15.12], [-0.81, 9.58, 16.21], [-3.76, 9.47, 16.58], [-3.46, 7.92, 16.84], [-1.23, 6.61, 17.43], [-3.44, 10.51, 17.75], [-1.03, 7.5, 19.9], [-3.32, 9.25, 20.06], [-1.38, 10.82, 20.63], [-0.86, 6.29, 20.94], [-3.84, 6.6, 21.23], [-1.58, 6.64, 22.39], [-3.15, 7.07, 22.69], [-3.26, 8.66, 22.77], [-1.0, 9.9, 23.51], [-3.63, 6.17, 23.91], [-5.67, 7.85, 7.45], [-3.31, 14.95, 7.74], [-5.67, 10.73, 8.24], [-5.37, 6.7, 8.51], [-3.73, 12.33, 8.89], [-1.44, 12.67, 10.02], [-3.07, 12.81, 10.34], [-3.36, 14.38, 10.53], [-5.59, 10.11, 11.19], [-3.41, 11.82, 11.54], [-5.73, 9.01, 13.58], [-3.52, 12.91, 13.9], [-1.17, 11.6, 14.49], [-6.04, 10.05, 14.75], [-7.66, 9.93, 15.12], [-5.38, 9.58, 16.21], [-3.76, 15.05, 16.58], [-3.46, 13.49, 16.84], [-1.23, 12.19, 17.43], [-8.01, 10.51, 17.75], [-5.7, 7.82, 19.76], [-7.69, 9.66, 20.25], [-5.25, 10.97, 21.03], [-5.46, 6.73, 20.92], [-3.91, 13.19, 21.94], [-5.99, 7.37, 22.36], [-2.85, 12.86, 23.18], [-2.88, 14.03, 24.27], [-5.33, 10.08, 23.62], [-3.06, 11.43, 23.83], [-5.67, 13.42, 7.45], [1.26, 3.79, 7.74], [3.47, 5.15, 8.24], [-5.37, 12.28, 8.51], [0.84, 1.17, 8.89], [-6.01, 12.67, 10.02], [-7.64, 12.81, 10.34], [1.21, 3.23, 10.53], [3.54, 4.53, 11.19], [-7.98, 11.82, 11.54], [-5.73, 14.58, 13.58], [1.05, 1.76, 13.9], [-5.74, 11.6, 14.49], [3.1, 4.47, 14.75], [1.48, 4.36, 15.12], [-5.38, 15.16, 16.21], [0.81, 3.89, 16.58], [1.11, 2.34, 16.84], [-5.8, 12.19, 17.43], [1.13, 4.94, 17.75], [-5.38, 13.34, 19.72], [1.44, 3.83, 20.06], [3.63, 4.9, 20.94], [-5.23, 12.58, 21.11], [0.4, 1.66, 21.29], [-6.37, 13.15, 22.17], [-7.84, 12.58, 22.69], [0.85, 2.51, 23.78], [-5.33, 15.19, 23.83], [-7.8, 11.0, 22.9], [-1.1, 2.27, 7.45], [1.26, 9.37, 7.74], [-1.1, 5.15, 8.24], [-0.8, 1.13, 8.51], [0.84, 6.75, 8.89], [3.13, 7.09, 10.02], [1.5, 7.23, 10.34], [1.21, 8.8, 10.53], [-1.02, 4.53, 11.19], [1.16, 6.24, 11.54], [-1.16, 3.43, 13.58], [1.05, 7.33, 13.9], [3.4, 6.02, 14.49], [-1.47, 4.47, 14.75], [-3.09, 4.36, 15.12], [-0.81, 4.01, 16.21], [0.81, 9.47, 16.58], [1.11, 7.92, 16.84], [3.34, 6.61, 17.43], [-3.44, 4.94, 17.75], [2.79, 7.24, 19.9], [1.06, 9.24, 20.06], [-1.22, 4.82, 20.42], [3.49, 6.49, 21.13], [0.69, 6.08, 21.52], [2.88, 6.66, 22.69], [1.23, 6.83, 22.92], [0.99, 8.42, 22.74], [-1.26, 4.03, 23.45], [0.72, 6.01, 24.2], [-5.62, 14.1, 42.81], [-5.21, 12.34, 42.96], [-7.97, 11.31, 42.86], [-7.54, 9.52, 42.67], [-6.51, 11.72, 41.84], [-3.82, 12.41, 41.57], [-2.45, 8.68, 41.5], [-6.03, 9.88, 41.53], [-5.34, 8.14, 41.22], [-4.26, 14.5, 41.54], [-3.01, 10.56, 41.41], [-0.11, 11.11, 41.46], [-4.5, 10.23, 40.12], [-7.21, 9.25, 40.04], [-1.78, 11.0, 40.13], [-3.15, 6.15, 40.06], [-5.18, 12.3, 40.1], [-0.98, 8.98, 40.08], [-3.78, 7.94, 40.17], [-2.05, 12.88, 40.12], [-0.05, 11.12, 38.74], [-2.9, 10.57, 38.66], [-4.17, 14.66, 38.7], [-5.31, 7.95, 38.65], [-5.91, 9.97, 38.65], [-2.5, 8.54, 38.53], [-3.49, 12.65, 38.5], [-6.4, 11.78, 38.47], [-4.31, 10.18, 37.26], [-7.39, 9.4, 37.26], [-7.81, 11.62, 37.24], [-5.07, 12.3, 37.25], [-3.92, 8.12, 37.11], [-2.1, 13.01, 37.12], [-1.67, 10.8, 37.1], [-5.45, 14.36, 37.09], [-5.26, 7.61, 35.89], [-2.37, 8.51, 35.83], [-3.66, 12.66, 35.84], [-0.19, 11.37, 35.69], [-6.47, 12.12, 35.67], [-3.07, 10.51, 35.66], [-4.06, 14.7, 35.66], [-5.82, 9.72, 35.6], [-5.57, 14.19, 34.25], [-1.49, 10.71, 34.25], [-7.48, 9.59, 34.25], [-4.3, 10.39, 34.25], [-4.04, 8.21, 34.25], [-2.06, 13.12, 34.25], [-4.98, 12.15, 34.25], [-7.78, 11.45, 34.25], [-5.82, 9.72, 32.9], [-4.06, 14.7, 32.85], [-3.06, 10.51, 32.85], [-6.47, 12.12, 32.83], [-0.19, 11.37, 32.81], [-3.66, 12.66, 32.66], [-2.37, 8.51, 32.68], [-5.26, 7.6, 32.61], [-5.45, 14.36, 31.41], [-1.67, 10.79, 31.41], [-2.1, 13.01, 31.39], [-3.92, 8.12, 31.4], [-5.07, 12.3, 31.26], [-7.81, 11.62, 31.27], [-7.38, 9.4, 31.25], [-4.31, 10.18, 31.24], [-6.41, 11.77, 30.04], [-3.48, 12.66, 29.97], [-2.51, 8.56, 29.96], [-5.89, 9.97, 29.83], [-5.29, 7.98, 29.84], [-4.2, 14.64, 29.77], [-2.87, 10.58, 29.74], [-0.03, 11.13, 29.72], [-4.39, 10.25, 28.32], [-7.21, 9.27, 28.43], [-1.72, 11.04, 28.31], [-3.11, 6.2, 28.41], [-5.21, 12.34, 28.37], [-0.89, 8.97, 28.4], [-3.73, 7.99, 28.32], [-1.95, 12.9, 28.38], [-0.01, 11.1, 27.03], [-2.86, 10.53, 26.95], [-4.26, 14.73, 26.98], [-5.27, 8.14, 27.21], [-5.9, 9.93, 26.88], [-2.29, 8.59, 26.99], [-3.44, 11.9, 25.67], [-6.36, 11.8, 26.68], [-7.49, 9.47, 25.83], [-7.93, 11.41, 25.75], [-5.28, 12.29, 25.31], [0.67, 2.06, 25.56], [-3.34, 5.73, 42.81], [-2.92, 3.97, 42.96], [-1.11, 8.52, 42.86], [-0.69, 6.73, 42.67], [0.34, 8.93, 41.84], [-1.53, 4.05, 41.57], [-0.17, 0.32, 41.5], [0.82, 7.09, 41.53], [1.52, 5.35, 41.22], [-1.97, 6.14, 41.54], [-0.72, 2.2, 41.41], [2.18, 2.74, 41.46], [2.35, 7.45, 40.12], [-0.36, 6.47, 40.04], [0.5, 2.63, 40.13], [-5.44, 14.52, 40.06], [-2.9, 3.94, 40.1], [-7.83, 11.77, 40.08], [3.07, 5.15, 40.17], [0.23, 4.51, 40.12], [2.24, 2.76, 38.74], [-0.61, 2.21, 38.66], [-1.89, 6.3, 38.7], [1.54, 5.16, 38.65], [0.95, 7.18, 38.65], [4.35, 5.76, 38.53], [-1.21, 4.28, 38.5], [0.46, 9.0, 38.47], [2.55, 7.39, 37.26], [-0.53, 6.61, 37.26], [-0.96, 8.83, 37.24], [-2.78, 3.94, 37.25], [2.93, 5.33, 37.11], [0.19, 4.65, 37.12], [0.61, 2.43, 37.1], [-3.17, 6.0, 37.09], [1.6, 4.82, 35.89], [-0.08, 0.15, 35.83], [-1.37, 4.3, 35.84], [2.09, 3.01, 35.69], [0.39, 9.33, 35.67], [-0.78, 2.14, 35.66], [-1.77, 6.34, 35.66], [1.04, 6.93, 35.6], [-3.28, 5.82, 34.25], [0.79, 2.34, 34.25], [-0.63, 6.8, 34.25], [2.56, 7.6, 34.25], [2.82, 5.42, 34.25], [0.22, 4.75, 34.25], [-2.69, 3.79, 34.25], [-0.93, 8.66, 34.25], [1.03, 6.93, 32.9], [-1.78, 6.34, 32.85], [-0.78, 2.14, 32.85], [0.39, 9.33, 32.83], [2.09, 3.01, 32.81], [-1.37, 4.3, 32.66], [-0.09, 0.15, 32.68], [1.6, 4.82, 32.61], [-3.16, 6.0, 31.41], [0.61, 2.43, 31.41], [0.18, 4.65, 31.39], [2.93, 5.33, 31.4], [-2.78, 3.94, 31.26], [-0.96, 8.83, 31.27], [-0.53, 6.61, 31.25], [2.55, 7.39, 31.24], [0.46, 8.99, 30.05], [-1.23, 4.31, 30.0], [4.34, 5.67, 29.99], [0.95, 7.19, 29.87], [1.56, 5.14, 29.84], [-1.88, 6.31, 29.81], [-0.65, 2.17, 29.83], [2.18, 2.75, 29.76], [2.47, 7.25, 28.41], [-0.33, 6.48, 28.46], [0.54, 2.6, 28.45], [-5.43, 14.5, 28.36], [-2.82, 3.97, 28.44], [-7.82, 11.73, 28.48], [3.02, 5.14, 28.38], [0.22, 4.49, 28.38], [2.13, 2.7, 27.02], [-0.59, 2.14, 27.03], [-1.86, 6.23, 27.0], [1.53, 5.26, 27.18], [0.97, 7.1, 27.07], [-0.05, 0.12, 27.18], [-1.38, 4.2, 27.13], [0.56, 8.9, 26.78], [-0.37, 6.7, 25.62], [-0.88, 8.56, 25.66], [-2.67, 3.94, 25.65], [-3.22, 5.8, 25.63]], "largest_force_eV_per_A": 0.059}, "notes_on_the_results": {"warnings": ["Li₃NbO₄'s bare levels, and so the dipole, are those of its partly filled plane, and may be far from a real surface's. So may the line-up, where the crystals hardly bond.", "The joined cell has rearranged, moving an atom of O in BaSiO₃ by 1.4 Å and an atom of Li in Li₃NbO₄ by 3.2 Å, and another search could end elsewhere.", "The crystals have begun to react or mix, and the values include that. These atoms have lost at least half of their shortest bonds to their own crystal, and are bonded to the other: 1 Li of Li₃NbO₄ (from O to O).", "Alone, the slab of Li₃NbO₄ has rearranged, moving an atom of Li by 3.1 Å, much as in the joined cell. Its bare levels are that slab's, and the work is measured against it."]}, "run_times": ["structure search with the learned potential PET-MAD and D3 (312 atoms): 997 s on 16 vCPUs (Intel Xeon).", "r²SCAN+rVV10 potentials and edges of a bulk crystal in our DFT code, 2 runs (20 to 32 atoms): 9 to 14 s each on 16 vCPUs (AMD EPYC).", "HSE06 band edges of a bulk crystal in our DFT code (20 atoms): 12 s on 16 vCPUs (AMD EPYC).", "HSE06 band edges of a bulk crystal in our DFT code (32 atoms): 17 s on 60 vCPUs (AMD EPYC).", "r²SCAN+rVV10 relaxation of a slab in our DFT code, 5 runs (120 to 312 atoms): 111 to 555 s each on 16 vCPUs (AMD EPYC, Intel Xeon).", "r²SCAN+rVV10 single point of a slab in our DFT code, 5 runs (120 to 312 atoms): 59 to 479 s each on 16 vCPUs (AMD EPYC)."]}